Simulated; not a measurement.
{"series": "Ideal strengths of α-Si3N4-type Si3N4", "what_changes": "the load", "about": "These values are gathered from the members' own records, and the series may have further members that aren't given here. A pair of members is compared in the methods that have both. The methods disagree on it if two put it in opposite orders, each by more than any stated margin, and it's otherwise too close to tell if one is within that margin. Signs are counted likewise. A percentage is null where the mean size is within the margin. Agreement between methods doesn't show that they're right.", "quantities": [{"quantity": "the peak stress, in GPa", "methods_and_checks": [{"for": ["tension along [0 0 0 1]", "tension along [1 0 -1 0]", "tension along [2 -1 -1 0]"], "about": "The ideal strength is the first peak of the true stress against the engineering strain, along a path that keeps the cell's periodicity and the symmetry that the load leaves. It is an upper bound for a crystal with no defects, and real ones usually fail far below it. Each functional followed its own path in VASP 6.6.1 (a patched build), but any value of HSE06's is an estimate from a single point. On the cases calculated so far, the main method missed its check against published measurements, most of them taken from abstracts or at second hand: the limit in tension should be at least the strength of the best whiskers, nanowires and sheets, and was 2.4 times that at the median of 31 axes. But it was over 10% below in 5, mostly fcc metals along [1 1 0], whose measurements are themselves doubtful. Over all, the order was right in 84% of the pairs whose measurements differ by over 30%."}, {"for": ["shear on (0 0 0 1) along [-1 2 -1 0]", "shear on (0 0 0 1) along [1 1 -2 0]", "shear on (1 1 -2 0) along [0 0 0 1]"], "about": "The ideal strength is the first peak of the true stress against the engineering strain, along a path that keeps the cell's periodicity and the symmetry that the load leaves. It is an upper bound for a crystal with no defects, and real ones usually fail far below it. Each functional followed its own path in VASP 6.6.1 (a patched build), but any value of HSE06's is an estimate from a single point. On the cases calculated so far, the main method missed its check against published measurements, most of them taken from abstracts or at second hand: a crystal's lowest limit in shear differed from the stress at an indenter's first pop-in by 38% (1.9 GPa) at the median of 22 crystals, and was the higher in 12, and the order was right in 83% of the pairs whose measurements differ by over 30%."}], "members": [{"member": "tension along [0 0 0 1]", "r2SCAN": 61.6, "PBEsol": 57.0, "RPBE": 53.1, "HSE06": 63.4}, {"member": "tension along [1 0 -1 0]", "r2SCAN": 55.0, "PBEsol": 52.6, "RPBE": 47.2, "HSE06": 56.5}, {"member": "tension along [2 -1 -1 0]", "r2SCAN": 53.0, "PBEsol": 47.3, "RPBE": 45.0, "HSE06": 53.6}, {"member": "shear on (0 0 0 1) along [-1 2 -1 0]", "r2SCAN": 36.4, "PBEsol": 30.2, "RPBE": 32.7, "HSE06": 36.1}, {"member": "shear on (0 0 0 1) along [1 1 -2 0]", "r2SCAN": 46.6, "PBEsol": 42.7, "RPBE": 40.6, "HSE06": 47.7}, {"member": "shear on (1 1 -2 0) along [0 0 0 1]", "r2SCAN": 32.5, "PBEsol": 28.1, "RPBE": 28.8, "HSE06": 32.1}], "agreement": {"margin": 0.2, "all methods": {"on_each_member's_sign": {"agree": 6, "disagree": 0}, "on_each_pair's_order": {"agree": 15, "disagree": 0}}, "PBEsol against r2SCAN": {"on_each_member's_sign": {"agree": 6, "disagree": 0}, "on_each_pair's_order": {"agree": 15, "disagree": 0}, "mean_difference": -4.53, "mean_absolute_difference_as_percent_of_the_mean_size": 9.5, "mean_absolute_difference_in_changes_between_members_as_percent_of_their_mean_size": 11.8}, "RPBE against r2SCAN": {"on_each_member's_sign": {"agree": 6, "disagree": 0}, "on_each_pair's_order": {"agree": 15, "disagree": 0}, "mean_difference": -6.28, "mean_absolute_difference_as_percent_of_the_mean_size": 13.2, "mean_absolute_difference_in_changes_between_members_as_percent_of_their_mean_size": 18.6}, "HSE06 against r2SCAN": {"on_each_member's_sign": {"agree": 6, "disagree": 0}, "on_each_pair's_order": {"agree": 15, "disagree": 0}, "mean_difference": 0.717, "mean_absolute_difference_as_percent_of_the_mean_size": 2.0, "mean_absolute_difference_in_changes_between_members_as_percent_of_their_mean_size": 8.1}}}, {"quantity": "the strain at the peak, in per cent", "methods_and_checks": [{"for": ["tension along [0 0 0 1]", "tension along [1 0 -1 0]", "tension along [2 -1 -1 0]"], "about": "The ideal strength is the first peak of the true stress against the engineering strain, along a path that keeps the cell's periodicity and the symmetry that the load leaves. It is an upper bound for a crystal with no defects, and real ones usually fail far below it. Each functional followed its own path in VASP 6.6.1 (a patched build), but any value of HSE06's is an estimate from a single point. On the cases calculated so far, the main method missed its check against published measurements, most of them taken from abstracts or at second hand: the limit in tension should be at least the strength of the best whiskers, nanowires and sheets, and was 2.4 times that at the median of 31 axes. But it was over 10% below in 5, mostly fcc metals along [1 1 0], whose measurements are themselves doubtful. Over all, the order was right in 84% of the pairs whose measurements differ by over 30%."}, {"for": ["shear on (0 0 0 1) along [-1 2 -1 0]", "shear on (0 0 0 1) along [1 1 -2 0]", "shear on (1 1 -2 0) along [0 0 0 1]"], "about": "The ideal strength is the first peak of the true stress against the engineering strain, along a path that keeps the cell's periodicity and the symmetry that the load leaves. It is an upper bound for a crystal with no defects, and real ones usually fail far below it. Each functional followed its own path in VASP 6.6.1 (a patched build), but any value of HSE06's is an estimate from a single point. On the cases calculated so far, the main method missed its check against published measurements, most of them taken from abstracts or at second hand: a crystal's lowest limit in shear differed from the stress at an indenter's first pop-in by 38% (1.9 GPa) at the median of 22 crystals, and was the higher in 12, and the order was right in 83% of the pairs whose measurements differ by over 30%."}], "members": [{"member": "tension along [0 0 0 1]", "r2SCAN": 25.0, "PBEsol": 27.5, "RPBE": 25.0}, {"member": "tension along [1 0 -1 0]", "r2SCAN": 17.5, "PBEsol": 18.3, "RPBE": 16.9}, {"member": "tension along [2 -1 -1 0]", "r2SCAN": 18.8, "PBEsol": 17.5, "RPBE": 18.1}, {"member": "shear on (0 0 0 1) along [-1 2 -1 0]", "r2SCAN": 30.6, "PBEsol": 29.8, "RPBE": 31.5}, {"member": "shear on (0 0 0 1) along [1 1 -2 0]", "r2SCAN": 35.0, "PBEsol": 36.1, "RPBE": 35.0}, {"member": "shear on (1 1 -2 0) along [0 0 0 1]", "r2SCAN": 28.0, "PBEsol": 28.0, "RPBE": 28.0}], "agreement": {"margin": 2.0, "all methods": {"on_each_member's_sign": {"agree": 6, "disagree": 0}, "on_each_pair's_order": {"agree": 12, "disagree": 0, "too_close_to_tell": 3}}, "PBEsol against r2SCAN": {"on_each_member's_sign": {"agree": 6, "disagree": 0}, "on_each_pair's_order": {"agree": 12, "disagree": 0, "too_close_to_tell": 3}, "mean_difference": 0.383, "mean_absolute_difference_as_percent_of_the_mean_size": 4.2, "mean_absolute_difference_in_changes_between_members_as_percent_of_their_mean_size": 20.3}, "RPBE against r2SCAN": {"on_each_member's_sign": {"agree": 6, "disagree": 0}, "on_each_pair's_order": {"agree": 14, "disagree": 0, "too_close_to_tell": 1}, "mean_difference": -0.0667, "mean_absolute_difference_as_percent_of_the_mean_size": 1.4, "mean_absolute_difference_in_changes_between_members_as_percent_of_their_mean_size": 7.8}}}]}